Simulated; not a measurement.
{"formula": "P2TeSe6", "space_group": "R3", "property": "effective masses", "method": {"name": "r²SCAN+rVV10 without spin–orbit coupling or phonons, as the bare bands' conductivity masses, averaged over each edge's carriers at 300 K", "program": "The DFT code and BoltzTraP2 26.3.1", "known_error": "In our tests against HSE06 with spin–orbit coupling, r²SCAN's mean masses were 8% off for the electrons of 12 semiconductors and 13% off for the holes of nine, which were mostly too light."}, "notes": ["A carrier's mass is the harmonic mean over directions.", "The distance to the next band is the least at one k-point, among the states within 0.1 eV of the edge.", "Spin–orbit coupling on its heavy atoms can change the masses markedly.", "Coordinates of k are in the reciprocal axes of the conventional cell.", "The remaining notes are on the crystal's structure and ground state.", "The gap in r²SCAN+rVV10 is typically 20 to 30% too narrow, by our tests.", "With spin–orbit coupling a gap in r²SCAN+rVV10 is usually too narrow, so it needn't be nearer the real one than the gap without."], "structure": {"cell": {"a": 6.466, "c": 20.009}, "sites": [["P", "3a", 0, 0, 0], ["P", "3a", 0, 0, 0.112], ["Te", "3a", 0, 0, 0.3881], ["Se", "9b", 0.0106, 0.6709, 0.8098], ["Se", "9b", 0.0183, 0.3342, 0.6357]], "relaxed_in": "r²SCAN+rVV10", "starting_structure": "a guess, made by putting other elements into another crystal's structure, and relaxing or resizing it with learned potentials"}, "values": {"electron_mass_mₑ": 1.8, "electron_masses_by_direction_mₑ": {"in the ab plane": 1.7, "along c": 2.1}, "electron_density_of_states_mass_mₑ": 5.6, "effective_density_of_conduction_states_at_300_K_per_cm3": 3.4e+20, "conduction_bottom_at": "near k = (0.18, 0.17, 0.04)", "distance_to_the_next_conduction_band_eV": 0.16, "hole_mass_mₑ": 1.7, "hole_masses_by_direction_mₑ": {"in the ab plane": 1.5, "along c": 2.2}, "hole_density_of_states_mass_mₑ": 5.8, "effective_density_of_valence_states_at_300_K_per_cm3": 3.5e+20, "valence_top_at": "near k = (0.21, −0.17, 1.39)", "distance_to_the_next_valence_band_eV": 0.39}, "ground_state": {"method": "r²SCAN+rVV10", "program": "dft", "energy_above_hull_meV_per_atom": 0, "magnetic_order": "none"}, "run_times": {"this_property": ["r²SCAN+rVV10 single point with band energies, 2 runs (9 atoms, 50 k-points): 9 s (bands at 2 k-points) and 19 s (bands at 43 k-points) on 4 vCPUs (AMD EPYC).", "r²SCAN+rVV10 single point with band energies, 4 runs (9 atoms, 50 k-points): from 21 s (bands at 271 k-points) to 29 s (bands at 263 k-points) on 16 vCPUs (AMD EPYC), summing to 98 s.", "BoltzTraP2, band interpolation and Boltzmann transport (9 atoms, 6 bands, 537 irreducible k-points): 6 s on 4 vCPUs (Intel Xeon).", "Together these used 28 vCPU-minutes."]}}